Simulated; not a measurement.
{"series": "Pairs of Sc on a site of Hf with a defect on a site of O in polar orthorhombic HfO2, at the charge +2", "what_changes": "the partner", "about": "These values are gathered from the members' own records, and the series may have further members that aren't given here. A pair of members is compared in the methods that have both. The methods disagree on it if two put it in opposite orders, each by more than any stated margin, and it's otherwise too close to tell if one is within that margin. Signs are counted likewise. A percentage is null where the mean size is within the margin. Agreement between methods doesn't show that they're right.", "quantities": [{"quantity": "the relaxation volume with the Fermi level tied to the conduction band's edge, in Å³", "methods_and_checks": ["Plane-wave PAW DFT, from supercells' stresses, with each method on its own lattice. Against measurements, and as a share of their mean size, HSE06 missed the volumes of 12 dopants in Si, Ge, GaAs and diamond by 20% on average, the pressure shifts of 16 levels in Si, Ge, GaAs and InP by 19%, and the traceless dipoles of 6 defects in Si and diamond by 26%, with every clear sign right. Most of those levels' shifts are largely the band's own. No other host was checked, and so no oxide or nitride."], "members": [{"member": "C on a site of O", "HSE06": 7.6, "DD-r²SCAN": 8.1, "r²SCAN": 8.3}, {"member": "N on a site of O", "HSE06": 6.6, "DD-r²SCAN": 7.1, "r²SCAN": 7.4}], "agreement": {"margin": 0.7, "all methods": {"on_each_member's_sign": {"agree": 2, "disagree": 0}, "on_each_pair's_order": {"agree": 1, "disagree": 0}}, "DD-r²SCAN against HSE06": {"on_each_member's_sign": {"agree": 2, "disagree": 0}, "on_each_pair's_order": {"agree": 1, "disagree": 0}, "mean_difference": 0.5, "mean_absolute_difference_as_percent_of_the_mean_size": 7.0, "mean_absolute_difference_in_changes_between_members_as_percent_of_their_mean_size": 0.0}, "r²SCAN against HSE06": {"on_each_member's_sign": {"agree": 2, "disagree": 0}, "on_each_pair's_order": {"agree": 1, "disagree": 0}, "mean_difference": 0.75, "mean_absolute_difference_as_percent_of_the_mean_size": 10.6, "mean_absolute_difference_in_changes_between_members_as_percent_of_their_mean_size": 10.0}}}]}